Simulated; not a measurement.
{"formula": "FrAuO2", "space_group": "Cmcm", "property": "orbital make-up of the electronic states", "method": {"name": "r²SCAN+rVV10, with Löwdin's projections of the states", "program": "our DFT code", "known_error": "In our tests on 61 crystals, our DFT code and VASP agreed within 0.05 eV on a centre and 1 point on a share nine times in ten, but another choice of orbitals often changes a share by 10 to 60% of itself, and typically moves a centre by 0.1 eV, or by 0.3 for an early metal's d and 0.7 for a metal's p."}, "notes": ["Our DFT code projects the states on free atoms' orbitals, made orthogonal by Löwdin's method, and our own script averages over energy, so counts and shares are approximate.", "A shell's centre is the mean energy of the middle 80% of its filled states, over all its element's atoms, and its marks are the means around their 10% and 90% points. Its count includes its share of the bonds, so a formally empty shell has one too.", "What a shell has below the lowest energy that is counted, as in the 2s bands of N, O and F, is left out, so its count can be short.", "Energies are from the valence-band top, and states are counted down to −12 eV. A shell may have gaps between its marks, so its centre is a mean and needn't be a level. Weight in a distant band can pull a mark far out, and the centre too.", "The shares of the highest filled and the lowest empty state are means over any states that are degenerate with them. Those within 0.3 eV can differ, since a flatter band nearby can outweigh that state.", "The rest of the states lies in shells that aren't named, such as most elements' outer s, or in no orbital, as between the atoms. Most metals' empty p shells aren't projected on, so their neighbours' counts and shares take in part of that weight.", "These states are calculated without spin–orbit coupling, which would split Au 5d.", "The remaining notes are on the crystal's structure and ground state.", "Nearly all the compounds of Fr from which the hull is built are copies of like elements' compounds, so a missing competing phase is likelier than usual.", "In our tests on compounds of Rh, Ir, Pd, Pt or Au with oxygen or a halogen, the gap in r²SCAN+rVV10 was typically 30 to 50% narrower than HSE06's, which may itself be too wide."], "structure": {"cell": {"a": 5.185, "b": 12.739, "c": 6.046}, "sites": [["Fr", "4c", 0, 0.1927, 0.25], ["Au", "4c", 0, 0.4977, 0.25], ["O", "8f", 0, 0.3964, 0.5043]], "relaxed_in": "r²SCAN+rVV10", "starting_structure": "a guess, made by putting other elements into another crystal's structure, with its cell estimated from like compounds, by learned potentials and a fit to DFT's volumes"}, "values": {"filled_shells": {"Au 5d": {"electrons_per_atom": 8.8, "centre_eV": -4.18, "lower_mark_eV": -6.7, "upper_mark_eV": -1.3}, "O 2p": {"electrons_per_atom": 5.0, "centre_eV": -2.94, "lower_mark_eV": -6.6, "upper_mark_eV": -0.6}}, "shares_within_0.3_eV_of_the_valence_band_top_percent": {"O 2p": 71, "Au 5d": 26, "the rest": 3}, "shares_within_0.3_eV_of_the_conduction_band_bottom_percent": {"O 2p": 49, "Au 5d": 40, "the rest": 11}, "shares_of_the_highest_filled_state_percent": {"O 2p": 72, "Au 5d": 25, "the rest": 3}, "shares_of_the_lowest_empty_state_percent": {"O 2p": 44, "Au 5d": 39, "the rest": 17}}, "ground_state": {"method": "r²SCAN+rVV10", "program": "our DFT code", "energy_above_hull_meV_per_atom": 0, "magnetic_order": "none"}, "run_times": {"this_property": ["Our DFT code, r²SCAN+rVV10 single point with density of states (8 atoms, 100 k-points, 1,296-point k-mesh for the density of states): 21 s on 16 vCPUs (Intel Xeon)."]}}